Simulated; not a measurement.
{"series": "Adsorption of Ta(NMe2)5 on fluorinated crystalline oxides", "what_changes": "the oxide", "about": "These values are gathered from the members' own records, and the series may have further members that aren't given here. A pair of members is compared in the methods that have both. The methods disagree on it if two put it in opposite orders, each by more than any stated margin, and it's otherwise too close to tell if one is within that margin. Signs are counted likewise. A percentage is null where the mean size is within the margin. Agreement between methods doesn't show that they're right.", "quantities": [{"quantity": "adsorption energy, in eV", "methods_and_checks": ["Plane-wave PAW DFT, with one adsorbate in a periodic slab's cell. A learned potential proposed the poses, r²SCAN+rVV10 relaxed the best, and the other functionals took its lowest structure, which they relaxed again on metals and left as it was elsewhere, so another form may be lower in them. Each value is for the lowest structure found in which the adsorbate stays whole, counted from the clean slab and the free adsorbate, and is negative for binding. A member that reacted in every start, or in effect in its lowest structure, is missing. Reactions weren't searched for and no barrier was calculated, so a member with no remark on a lower product may be only metastable too. Members can also differ in their cell, as each one's coverage shows, and unlike surfaces in their slab's thickness and in how fully they're ended."], "members": [{"member": "fluorinated α-Al₂O₃(0001), with 15.3 bridging F per nm²", "note": "0.7 per nm²; no bond to the surface; its class is unchecked against measurements", "r²SCAN+rVV10": -0.64, "rev-vdW-DF2": -0.54, "RPBE-D3": -0.66, "HSE06-D3": -0.8, "ωB97M-V": -0.71}, {"member": "α-cristobalite SiO₂(101) with 4.9 F per nm²", "note": "0.6 per nm²; no bond to the surface; its class is unchecked against measurements", "r²SCAN+rVV10": -0.69, "rev-vdW-DF2": -0.54, "RPBE-D3": -0.6, "HSE06-D3": -0.72, "ωB97M-V": -0.71}, {"member": "fluorinated anatase TiO₂(101), with 5.2 terminal F and 5.2 bridging F per nm²", "note": "0.9 per nm²; Ta bonded to the surface's F at 2.62 Å; its class is unchecked against measurements; its own record has a doubt", "r²SCAN+rVV10": -1.75, "rev-vdW-DF2": -1.44, "RPBE-D3": -1.53, "HSE06-D3": -1.45}, {"member": "fluorinated wurtzite ZnO(10-10), with 11.9 F per nm²", "note": "0.5 per nm²; Ta bonded to the surface's F at 2.29 Å, with 1 Zn–O bond of the slab opened; counted from a metastable form of the clean slab; its class is unchecked against measurements; its own record has a doubt", "r²SCAN+rVV10": -2.24, "rev-vdW-DF2": -1.91, "RPBE-D3": -1.95, "HSE06-D3": -2.05}, {"member": "fluorinated β-Ga₂O₃(010), with 2.9 terminal F and 8.7 bridging F per nm²", "note": "0.7 per nm²; Ta bonded to the surface's F at 2.15 Å, with 1 Ta–N bond much stretched, with 1 Ga–F bond of the slab opened; counted from a metastable form of the clean slab; its class is unchecked against measurements; its own record has a doubt", "r²SCAN+rVV10": -2.99, "rev-vdW-DF2": -2.41, "RPBE-D3": -2.17, "HSE06-D3": -2.81, "ωB97M-V": -3.0}, {"member": "fluorinated bixbyite Y₂O₃(111), with 3.1 bridging F per nm²", "note": "0.5 per nm²; Ta bonded to the surface's F at 2.27 Å; its class is unchecked against measurements", "r²SCAN+rVV10": -1.38, "rev-vdW-DF2": -0.95, "RPBE-D3": -1.08, "HSE06-D3": -1.66, "ωB97M-V": -1.51}, {"member": "fluorinated monoclinic ZrO₂(-111), with 18.0 F per nm²", "note": "0.8 per nm²; N bonded to the surface's Zr at 2.19 Å, with 2 Zr–O and 5 Zr–F bonds of the slab opened; counted from a metastable form of the clean slab; its class is unchecked against measurements", "r²SCAN+rVV10": -1.7, "rev-vdW-DF2": -1.58, "RPBE-D3": -1.91, "HSE06-D3": -1.88, "ωB97M-V": -1.82}, {"member": "fluorinated bixbyite In₂O₃(111), with 3.4 bridging F per nm²", "note": "0.6 per nm²; Ta bonded to the surface's F at 2.10 Å, with 1 In–F bond of the slab opened; its class is unchecked against measurements", "r²SCAN+rVV10": -2.1, "rev-vdW-DF2": -1.46, "RPBE-D3": -1.3, "HSE06-D3": -2.03, "ωB97M-V": -2.17}, {"member": "fluorinated rutile SnO₂(110), with 4.7 terminal F and 4.7 bridging F per nm²", "note": "0.8 per nm²; no bond to the surface; on a denser k-mesh than usual; this state may have a partly filled band, so its energy may depend more than usual on the coverage; its class is unchecked against measurements; its own record has a doubt", "r²SCAN+rVV10": -2.15, "rev-vdW-DF2": -2.34, "RPBE-D3": -2.28}, {"member": "fluorinated monoclinic HfO₂(-111), with 18.3 F per nm²", "note": "0.8 per nm²; N bonded to the surface's Hf at 2.28 Å, with 2 Hf–O and 5 Hf–F bonds of the slab opened; counted from a metastable form of the clean slab; its class is unchecked against measurements", "r²SCAN+rVV10": -1.9, "rev-vdW-DF2": -1.84, "RPBE-D3": -2.23, "HSE06-D3": -2.24, "ωB97M-V": -2.0}], "agreement": {"margin": 0.05, "all methods": {"on_each_member's_sign": {"agree": 10, "disagree": 0}, "on_each_pair's_order": {"agree": 31, "disagree": 8, "too_close_to_tell": 6}}, "rev-vdW-DF2 against r²SCAN+rVV10": {"on_each_member's_sign": {"agree": 10, "disagree": 0}, "on_each_pair's_order": {"agree": 38, "disagree": 3, "too_close_to_tell": 4}, "mean_difference": 0.253, "mean_absolute_difference_as_percent_of_the_mean_size": 16.6, "mean_absolute_difference_in_changes_between_members_as_percent_of_their_mean_size": 36.4}, "RPBE-D3 against r²SCAN+rVV10": {"on_each_member's_sign": {"agree": 10, "disagree": 0}, "on_each_pair's_order": {"agree": 33, "disagree": 7, "too_close_to_tell": 5}, "mean_difference": 0.183, "mean_absolute_difference_as_percent_of_the_mean_size": 18.3, "mean_absolute_difference_in_changes_between_members_as_percent_of_their_mean_size": 55.5}, "HSE06-D3 against r²SCAN+rVV10": {"on_each_member's_sign": {"agree": 9, "disagree": 0}, "on_each_pair's_order": {"agree": 30, "disagree": 3, "too_close_to_tell": 3}, "mean_difference": -0.0278, "mean_absolute_difference_as_percent_of_the_mean_size": 11.2, "mean_absolute_difference_in_changes_between_members_as_percent_of_their_mean_size": 31.4}, "ωB97M-V against r²SCAN+rVV10": {"on_each_member's_sign": {"agree": 7, "disagree": 0}, "on_each_pair's_order": {"agree": 20, "disagree": 0, "too_close_to_tell": 1}, "mean_difference": -0.0743, "mean_absolute_difference_as_percent_of_the_mean_size": 4.6, "mean_absolute_difference_in_changes_between_members_as_percent_of_their_mean_size": 5.7}}}]}